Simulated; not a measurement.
{"formula": "Cs3AuPo", "space_group": "P6_3/m", "property": "orbital make-up of the electronic states", "method": {"name": "r²SCAN+rVV10, with Löwdin's projections of the states", "program": "our DFT code", "known_error": "In our tests on 61 crystals, our DFT code and VASP agreed within 0.05 eV on a centre and 1 point on a share nine times in ten, but another choice of orbitals often changes a share by 10 to 60% of itself, and typically moves a centre by 0.1 eV, or by 0.3 for an early metal's d and 0.7 for a metal's p."}, "notes": ["Our DFT code projects the states on free atoms' orbitals, made orthogonal by Löwdin's method, and our own script averages over energy, so counts and shares are approximate.", "A shell's centre is the mean energy of the middle 80% of its filled states, over all its element's atoms, and its marks are the means around their 10% and 90% points. Its count includes its share of the bonds, so a formally empty shell has one too.", "Energies are from the Fermi level, and states are counted down to −12 eV, or −17 for Cs 5p and Po 6p. A shell may have gaps between its marks, so its centre is a mean and needn't be a level. Weight in a distant band can pull a mark far out, and the centre too.", "Densities of states are of both spins, and are converged to about 5%, except beside narrow peaks and in dips. Those at the Fermi level are averaged over about 0.1 eV, so beside a steep edge they take in its tail.", "The empty d shell of Cs isn't projected on, though those of Ca, Sr and Ba are. So the other atoms' figures take in part of that weight, and can read up to about a fifth higher than they would beside one of those three.", "These states are calculated without spin–orbit coupling, which would split Au 5d, Cs 5p and Po 6p.", "The remaining notes are on the crystal's structure and ground state.", "Nearly all the compounds of Po from which the hull is built are copies of like elements' compounds, so a missing competing phase is likelier than usual."], "caution": "Some of these results are doubtful; see the notes after them.", "structure": {"cell": {"a": 10.068, "c": 5.436}, "sites": [["Cs", "6h", 0.3711, 0.077, 0.25], ["Au", "2a", 0, 0, 0.25], ["Po", "2c", "1/3", "2/3", 0.25]], "relaxed_in": "r²SCAN+rVV10", "starting_structure": "a guess, made by putting other elements into another crystal's structure, with its cell estimated from like compounds, by learned potentials and a fit to DFT's volumes"}, "values": {"filled_shells": {"Cs 5p": {"electrons_per_atom": 6.0, "centre_eV": -10.94, "lower_mark_eV": -11.2, "upper_mark_eV": -10.7}, "Au 5d": {"electrons_per_atom": 9.8, "centre_eV": -4.4, "lower_mark_eV": -5.5, "upper_mark_eV": -3.4}, "Po 6p": {"electrons_per_atom": 5.3, "centre_eV": -2.59, "lower_mark_eV": -2.8, "upper_mark_eV": -2.4}}, "states_at_the_fermi_level_per_eV_per_atom": 0.21, "mean_states_per_eV_per_atom_in_ranges_from_the_fermi_level": {"−1.5 to 0 eV": 0.064, "−0.3 to 0 eV": 0.15, "0 to 0.3 eV": 0.49, "0 to 1.5 eV": 0.76}, "shares_at_the_fermi_level_percent": {"Po 6p": 6, "Au 5d": 3, "the rest": 91}, "states_at_the_fermi_level_per_eV_per_atom_of_its_element": {"Au 5d": 0.029, "Po 6p": 0.064}}, "ground_state": {"method": "r²SCAN+rVV10", "program": "our DFT code", "energy_above_hull_meV_per_atom": 24, "magnetic_order": "none"}, "notes_on_the_results": {"notes": ["Within 1.5 eV of the Fermi level the density of states, per eV and atom and averaged over about 0.1 eV, is highest (1.45) at the upper end of that range. Within 1.5 eV of the Fermi level it is lowest (0.037) at −1.10 eV.", "The rest of the states lies in shells that aren't named, such as most elements' outer s, or in no orbital, as between the atoms. At the Fermi level it is so large that the named shells are a poor description. Most metals' empty p shells aren't projected on, so their neighbours' counts and shares take in part of that weight.", "The remaining notes are on the crystal's structure and ground state.", "The crystal's relaxation began in space group P2_1/m with 10 atoms in the primitive cell, and ended within 0.03 Å of the higher symmetry of space group P6_3/m."]}, "run_times": {"this_property": ["Our DFT code, r²SCAN+rVV10 single point with density of states (10 atoms, 112 k-points, 768-point k-mesh for the density of states): 1.7 min on 16 vCPUs (Intel Xeon)."]}}